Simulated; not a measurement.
{"subject": "Diffusion of H as an interstitial along the Σ3 (112)[1-10] symmetric tilt boundary of NiAl (CsCl type)", "series": ["Interstitials diffusing along the Σ3 (112)[1-10] symmetric tilt boundary of NiAl (CsCl type), in which the moving element changes", "Diffusion of H as an interstitial along grain boundaries of NiAl (CsCl type), in which the boundary changes"], "method": "Plane-wave PAW r²SCAN, at a cutoff of 510 eV, with no spin–orbit coupling, zero-point energy, tunnelling or entropy. The periodic cell has 176 sites and one defect, 9.5 Å from its images. Its size is fixed, as are the atoms at its second boundary, 13.0 Å away. The perfect crystal's cell has 128 sites, and meshes that are about as dense. A learned potential proposed the defect's forms and the hops between them, some of several atoms at once, within about 4.5 Å of the boundary. An optimiser of ours then relaxed on r²SCAN's forces the forms that might be lowest, and the forms and saddles of the lowest routes, aiming at 0.03 eV/Å, on 5 k-points and with a Gaussian smearing of 0.25 eV. Those runs had no spin. Hops in which atoms pass from site to site in a ring round the cell, or that take an antisite about half its width from the rest of the defect, were left out. Each relaxed hop was traced from end to end, in steps that move no atom by more than about 0.7 Å, so a short one may have no points but its ends and its top. No frequencies were calculated. Each energy is a single point on 29 k-points, with a search for lower electronic states, extrapolated from a smearing of 0.15 eV. There the program solves a few k-points and interpolates to the rest, and the search's trials take a coarser mesh. The other methods are such single points on r²SCAN's deciding structures, on 29 k-points, scaled to their own volume of NiAl: PBEsol (480 eV, lengths × 0.9993) and RPBE (480 eV, lengths × 1.0186). Lengths, charges and moments are r²SCAN's. A route is a chain of hops that carries H on without end, at least partly along the named direction, and its migration barrier is its highest point over that defect's lowest form. Each migration barrier counts from the lowest state in its own cell, so where the boundary binds the mover it can have a higher one than the crystal and still carry more.", "known_errors": "In random cases without a gap, a second search, twice as hard and on another potential, changed the easiest direction's value by 0.03 eV on average (2% of the mean value), and by over 0.1 eV in 4 of 32, and the other direction's by 0.02 eV on average (1% of the mean value), and by over 0.1 eV in 3 of 32. In tests, mostly of metals' grain boundaries, a new search in a cell of about twice the area changed the easiest direction's value by 0.15 eV on average (8% of the mean value), and by over 0.1 eV in 7 of 12, and the other direction's by 0.13 eV on average (6% of the mean value), and by over 0.1 eV in 3 of 11. One ordered boundary or interface at 0 K isn't a real one, which is more disordered and has many routes.", "lab_check": "Too few measurements could be compared to pass or fail our migration barriers in conducting compounds. The mean error of r²SCAN was 1.56 eV for 3 loosely measured activation energies of guests in films of TiN (205% of their size, with all of ours too high). Such measurements disagree widely, and a film may have open gaps between its grains.", "clean_boundary": {"method": "r²SCAN", "crystal": "CsCl type", "sigma": 3, "disorientation_deg": 60.0, "energy_J_m2": 0.427, "excess_volume_A": 0.12, "roomiest_hole_radius_A": 1.81, "roomiest_hole_radius_in_the_bulk_A": 1.6, "repeat_in_coincidence_cells": 1, "found_by": "A search of 1,011 trials on interatomic potentials, ranked by the learned PET-MAD, varied the grains' slide, the boundary's number of atoms and its repeat, at the crystal's composition. r²SCAN relaxed the lowest candidates, and this is the lowest of those that ended soundly, or the simplest that ties with it."}, "in_the_perfect_crystal": [{"defect": "H as an interstitial", "searched": {"PET-MAD": {"starts": 19, "forms": 1, "paths": 5}, "r²SCAN": {"forms": 1, "paths": 1}}, "forms": [{"form": "A", "H": {"neighbours_A": {"Ni": [1.57, 1.57]}, "next_atom_beyond_those_A": 2.06, "Voronoi_volume_A3": 6.7, "Bader_charge_e": -0.65}, "over_the_lowest_form_eV": {"r²SCAN": 0.0}}], "main_hops": [{"hop": 1, "between_forms": ["A", "A"], "atoms_that_move_A": [["H", 2.03]], "H_at_the_top": {"neighbours_A": {"Ni": [1.52, 2.02, 2.02], "Al": [1.74, 1.74]}, "next_atom_beyond_those_A": 2.59, "Voronoi_volume_A3": 6.8}, "top_over_its_two_ends_eV": {"r²SCAN": [0.55, 0.55]}, "top_over_the_lowest_form_eV": {"r²SCAN": 0.55}}], "lowest_route_in_any_direction": {"hops_in_a_repeat": 2, "repeat_A": 2.86, "highest_hop": 1, "migration_barrier_eV": {"r²SCAN": 0.55, "PBEsol": 0.56, "RPBE": 0.5}}}], "at_the_boundary": [{"defect": "H as an interstitial", "searched": {"PET-MAD": {"starts": 82, "forms": 10, "paths": 122}, "r²SCAN": {"forms": 5, "paths": 5, "further_tops_looked_at": 7}}, "forms": [{"form": "A", "H": {"height_A": 0.0, "neighbours_A": {"Ni": [1.57, 1.58]}, "next_atom_beyond_those_A": 2.08, "Voronoi_volume_A3": 7.1}, "over_the_lowest_form_eV": {"r²SCAN": 0.0}}, {"form": "B", "H": {"height_A": 0.0, "neighbours_A": {"Ni": [1.63, 1.64, 1.68], "Al": [1.95]}, "next_atom_beyond_those_A": 2.48, "Voronoi_volume_A3": 7.1}, "over_the_lowest_form_eV": {"r²SCAN": 0.02}}, {"form": "C", "H": {"height_A": 1.7, "neighbours_A": {"Ni": [1.56, 1.58]}, "next_atom_beyond_those_A": 2.01, "Voronoi_volume_A3": 6.8}, "over_the_lowest_form_eV": {"r²SCAN": 0.34}}, {"form": "D", "H": {"height_A": 1.09, "neighbours_A": {"Ni": [1.57, 1.58]}, "next_atom_beyond_those_A": 1.96, "Voronoi_volume_A3": 6.8}, "over_the_lowest_form_eV": {"r²SCAN": 0.4}}, {"form": "E", "H": {"height_A": 0.0, "neighbours_A": {"Ni": [1.51], "Al": [1.78, 1.79, 1.85]}, "next_atom_beyond_those_A": 2.66, "Voronoi_volume_A3": 7.6}, "over_the_lowest_form_eV": {"r²SCAN": 0.68}}], "main_hops": [{"hop": 1, "between_forms": ["A", "C"], "atoms_that_move_A": [["H", 1.97]], "H_at_the_top": {"height_A": 0.75, "neighbours_A": {"Ni": [1.49], "Al": [1.78, 1.78]}, "next_atom_beyond_those_A": 2.1, "Voronoi_volume_A3": 7.5}, "top_over_its_two_ends_eV": {"r²SCAN": [0.69, 0.35]}, "top_over_the_lowest_form_eV": {"r²SCAN": 0.69}}, {"hop": 2, "between_forms": ["E", "D"], "atoms_that_move_A": [["H", 1.45]], "H_at_the_top": {"height_A": 0.35, "neighbours_A": {"Ni": [1.5], "Al": [1.75, 1.8]}, "next_atom_beyond_those_A": 2.07, "Voronoi_volume_A3": 7.5}, "top_over_its_two_ends_eV": {"r²SCAN": [0.05, 0.33]}, "top_over_the_lowest_form_eV": {"r²SCAN": 0.74}}, {"hop": 3, "between_forms": ["C", "D"], "atoms_that_move_A": [["H", 1.96]], "H_at_the_top": {"height_A": 0.97, "neighbours_A": {"Ni": [1.56, 2.0, 2.02], "Al": [1.74, 1.76]}, "next_atom_beyond_those_A": 2.68, "Voronoi_volume_A3": 7.0}, "top_over_its_two_ends_eV": {"r²SCAN": [0.43, 0.37]}, "top_over_the_lowest_form_eV": {"r²SCAN": 0.78}}, {"hop": 4, "between_forms": ["B", "E"], "atoms_that_move_A": [["H", 2.08]], "H_at_the_top": {"height_A": 0.0, "neighbours_A": {"Ni": [1.48], "Al": [1.72, 1.72]}, "next_atom_beyond_those_A": 2.34, "Voronoi_volume_A3": 8.0}, "top_over_its_two_ends_eV": {"r²SCAN": [0.78, 0.11]}, "top_over_the_lowest_form_eV": {"r²SCAN": 0.8}}], "lowest_route_along_[1-10]": {"hops_in_a_repeat": 4, "repeat_A": {"[1-10]": 4.05, "[11-1]": 0.0}, "highest_hop": 3, "migration_barrier_eV": {"r²SCAN": 0.78, "PBEsol": 0.75, "RPBE": 0.69}}, "lowest_route_along_[11-1]": {"hops_in_a_repeat": 5, "repeat_A": {"[1-10]": 4.05, "[11-1]": 4.96}, "highest_hop": 4, "migration_barrier_eV": {"r²SCAN": 0.8, "PBEsol": 0.81, "RPBE": 0.71}}}], "result": {"in the perfect crystal": {"migration_barrier_eV": {"r²SCAN": 0.55, "PBEsol": 0.56, "RPBE": 0.5}}, "along [1-10]": {"migration_barrier_eV": {"r²SCAN": 0.78, "PBEsol": 0.75, "RPBE": 0.69}}, "along [11-1]": {"migration_barrier_eV": {"r²SCAN": 0.8, "PBEsol": 0.81, "RPBE": 0.71}}, "segregation_energy_eV_negative_if_bound": {"r²SCAN": -0.36, "PBEsol": -0.33, "RPBE": -0.33}, "easiest_top_over_the_lowest_state_in_the_perfect_crystal_eV": {"r²SCAN": 0.42, "PBEsol": 0.42, "RPBE": 0.36}, "easiest_direction_less_the_perfect_crystal_eV": {"r²SCAN": 0.22, "PBEsol": 0.19, "RPBE": 0.2}, "agreement": "The methods agree on the sign. In r²SCAN, PBEsol and RPBE the migration barrier is higher along the boundary. They span 0.03 eV, or 14% of the largest.", "with_the_segregation_energy_counted": {"about": "That difference plus the segregation energy is the change in the activation energy of the flux that this defect carries, while it's dilute and in equilibrium with the perfect crystal. A strongly bound one soon fills its sites, and then gains less. Another defect may carry more.", "easiest_direction_less_the_perfect_crystal_eV": {"r²SCAN": -0.13, "PBEsol": -0.14, "RPBE": -0.13}, "agreement": "The methods agree on the sign. In r²SCAN, PBEsol and RPBE that flux has a lower activation energy along the boundary. They span 0.01 eV, or 7% of the largest."}, "log10_rates": {"about": "The common logarithm of (kT/h) exp(−E/kT), per second, with that migration barrier as E. The prefactor is assumed, and entropies and correlation are left out, so it may be off by a few powers of ten. It's for a defect that is already there.", "at_100_C": {"easiest direction": {"r²SCAN": 2.4, "PBEsol": 2.8, "RPBE": 3.6, "spread": 1.2}, "perfect crystal": {"r²SCAN": 5.5, "PBEsol": 5.3, "RPBE": 6.1, "spread": 0.8}}, "at_400_C": {"easiest direction": {"r²SCAN": 7.3, "PBEsol": 7.5, "RPBE": 8.0, "spread": 0.7}, "perfect crystal": {"r²SCAN": 9.0, "PBEsol": 9.0, "RPBE": 9.4, "spread": 0.4}}}}, "structures": {"of": "H as an interstitial, at the boundary, relaxed in r²SCAN", "cell_A": [[8.0999, 4.9602, 0.0], [-8.0999, 4.9602, 0.0], [0.0, 0.0, 25.9508]], "boundary_at_z_A": 12.98, "symbols": "Al Ni Ni Al Al Ni Al Ni Ni Al Al Ni Al Ni Ni Al Al Ni Al Ni Ni Al Al Ni Ni Al Al Ni Al Ni Ni Al Al Ni Ni Al Ni Al Al Ni Al Ni Al Ni Ni Al Ni Al Al Ni Al Ni Ni Al Al Ni Ni Al Ni Al Al Ni Ni Al Al Ni Al Ni Ni Al Al Ni Ni Al Ni Al Al Ni Al Ni Al Ni Ni Al Ni Al Al Ni Al Ni Ni Al Al Ni Ni Al Ni Al Al Ni Ni Al Al Ni Al Ni Ni Al Al Ni Ni Al Ni Al Al Ni Al Ni Al Ni Ni Al Ni Al Al Ni Al Ni Ni Al Al Ni Ni Al Ni Al Al Ni Ni Al Al Ni Al Ni Ni Al Al Ni Ni Al Ni Al Al Ni Al Ni Al Ni Ni Al Ni Al Al Ni Al Ni Ni Al Al Ni Ni Al Ni Al Al Ni H", "lowest_form_A": [[-1.01, 5.8, 0.0], [-1.01, 8.28, 0.0], [-3.04, 9.89, 1.26], [-3.04, 7.44, 1.31], [-3.04, 7.44, 24.64], [-3.04, 9.89, 24.69], [3.04, 0.83, 0.0], [3.04, 3.32, 0.0], [1.01, 4.93, 1.26], [1.01, 2.48, 1.31], [1.01, 2.48, 24.64], [1.01, 4.93, 24.69], [3.04, 5.8, 0.0], [3.04, 8.28, 0.0], [1.01, 9.89, 1.26], [1.01, 7.44, 1.31], [1.01, 7.44, 24.64], [1.01, 9.89, 24.69], [7.09, 5.8, 0.0], [7.09, 8.28, 0.0], [5.06, 9.89, 1.26], [5.06, 7.44, 1.31], [5.06, 7.44, 24.64], [5.06, 9.89, 24.69], [-1.01, 6.61, 2.35], [-1.01, 9.1, 2.38], [-3.04, 5.79, 3.56], [-3.04, 8.29, 3.58], [-1.01, 7.45, 4.72], [-1.01, 4.97, 4.73], [-3.04, 6.63, 5.88], [-3.04, 9.11, 5.91], [-1.01, 5.78, 7.06], [-1.01, 8.26, 7.09], [-3.04, 9.92, 8.24], [-3.04, 7.44, 8.24], [-1.02, 6.61, 9.39], [-1.01, 9.1, 9.41], [-3.04, 5.8, 10.58], [-3.04, 8.29, 10.62], [-1.01, 7.45, 11.67], [-1.03, 5.01, 11.71], [-2.98, 9.1, 12.98], [-3.04, 6.62, 12.98], [-1.03, 5.01, 14.24], [-1.01, 7.45, 14.28], [-3.04, 8.29, 15.33], [-3.04, 5.8, 15.37], [-1.01, 9.1, 16.54], [-1.02, 6.61, 16.56], [-3.04, 7.44, 17.7], [-3.04, 9.92, 17.71], [-1.01, 8.26, 18.86], [-1.01, 5.79, 18.89], [-3.04, 9.11, 20.04], [-3.04, 6.63, 20.07], [-1.01, 4.97, 21.22], [-1.01, 7.45, 21.23], [-3.04, 8.29, 22.37], [-3.04, 5.79, 22.39], [-1.01, 9.1, 23.57], [-1.01, 6.61, 23.6], [3.04, 1.65, 2.35], [3.04, 4.14, 2.38], [1.01, 0.83, 3.56], [1.01, 3.33, 3.58], [3.04, 2.49, 4.72], [3.04, 0.01, 4.73], [1.01, 1.67, 5.88], [1.01, 4.15, 5.91], [3.04, 0.82, 7.05], [3.04, 3.29, 7.08], [1.01, 4.96, 8.24], [1.01, 2.48, 8.24], [3.04, 1.63, 9.37], [3.04, 4.13, 9.4], [1.01, 0.84, 10.58], [1.01, 3.33, 10.63], [3.04, 2.45, 11.64], [3.04, 0.03, 11.71], [0.95, 4.14, 12.98], [1.02, 1.66, 12.97], [3.04, 0.03, 14.24], [3.04, 2.45, 14.3], [1.01, 3.33, 15.33], [1.01, 0.84, 15.36], [3.04, 4.13, 16.55], [3.04, 1.63, 16.58], [1.01, 2.48, 17.7], [1.01, 4.96, 17.71], [3.04, 3.29, 18.87], [3.04, 0.82, 18.9], [1.01, 4.15, 20.04], [1.01, 1.67, 20.07], [3.04, 0.01, 21.22], [3.04, 2.49, 21.23], [1.01, 3.33, 22.37], [1.01, 0.83, 22.39], [3.04, 4.14, 23.57], [3.04, 1.65, 23.6], [3.04, 6.61, 2.35], [3.04, 9.1, 2.38], [1.01, 5.79, 3.56], [1.01, 8.29, 3.58], [3.04, 7.45, 4.72], [3.04, 4.97, 4.73], [1.01, 6.63, 5.88], [1.01, 9.11, 5.91], [3.04, 5.78, 7.06], [3.04, 8.25, 7.09], [1.01, 9.92, 8.24], [1.01, 7.44, 8.25], [3.04, 6.6, 9.4], [3.04, 9.09, 9.41], [1.0, 5.8, 10.58], [1.01, 8.29, 10.62], [3.04, 7.46, 11.67], [3.04, 5.02, 11.66], [1.01, 9.1, 12.98], [1.0, 6.62, 12.97], [3.04, 5.02, 14.29], [3.04, 7.46, 14.28], [1.01, 8.29, 15.33], [1.0, 5.8, 15.37], [3.04, 9.09, 16.54], [3.04, 6.6, 16.55], [1.01, 7.44, 17.7], [1.01, 9.92, 17.72], [3.04, 8.25, 18.86], [3.04, 5.78, 18.89], [1.01, 9.11, 20.04], [1.01, 6.63, 20.07], [3.04, 4.97, 21.22], [3.04, 7.45, 21.23], [1.01, 8.29, 22.37], [1.01, 5.79, 22.39], [3.04, 9.1, 23.57], [3.04, 6.61, 23.6], [7.09, 6.61, 2.35], [7.09, 9.1, 2.38], [5.06, 5.79, 3.56], [5.06, 8.29, 3.58], [7.09, 7.45, 4.72], [7.09, 4.97, 4.73], [5.06, 6.63, 5.88], [5.06, 9.11, 5.91], [7.09, 5.78, 7.06], [7.09, 8.26, 7.09], [5.06, 9.92, 8.24], [5.06, 7.44, 8.25], [7.09, 6.61, 9.39], [7.09, 9.1, 9.41], [5.08, 5.8, 10.58], [5.06, 8.29, 10.62], [7.09, 7.46, 11.67], [7.1, 5.01, 11.71], [5.06, 9.1, 12.98], [5.08, 6.62, 12.97], [7.1, 5.01, 14.24], [7.08, 7.46, 14.28], [5.06, 8.29, 15.33], [5.08, 5.8, 15.37], [7.09, 9.1, 16.54], [7.09, 6.61, 16.56], [5.06, 7.44, 17.7], [5.06, 9.92, 17.72], [7.08, 8.26, 18.86], [7.09, 5.79, 18.89], [5.06, 9.11, 20.04], [5.06, 6.63, 20.07], [7.09, 4.97, 21.22], [7.09, 7.45, 21.23], [5.06, 8.29, 22.37], [5.06, 5.79, 22.39], [7.09, 9.1, 23.57], [7.09, 6.61, 23.6], [3.04, 4.15, 12.97]], "top_of_the_easiest_route_A": [[-1.01, 5.8, 0.0], [-1.01, 8.28, 0.0], [-3.04, 9.89, 1.26], [-3.04, 7.44, 1.31], [-3.04, 7.44, 24.64], [-3.04, 9.89, 24.69], [3.04, 0.83, 0.0], [3.04, 3.32, 0.0], [1.01, 4.93, 1.26], [1.01, 2.48, 1.31], [1.01, 2.48, 24.64], [1.01, 4.93, 24.69], [3.04, 5.8, 0.0], [3.04, 8.28, 0.0], [1.01, 9.89, 1.26], [1.01, 7.44, 1.31], [1.01, 7.44, 24.64], [1.01, 9.89, 24.69], [7.09, 5.8, 0.0], [7.09, 8.28, 0.0], [5.06, 9.89, 1.26], [5.06, 7.44, 1.31], [5.06, 7.44, 24.64], [5.06, 9.89, 24.69], [-1.01, 6.6, 2.35], [-1.01, 9.09, 2.38], [-3.04, 5.78, 3.56], [-3.03, 8.27, 3.58], [-1.01, 7.43, 4.73], [-1.01, 4.96, 4.74], [-3.04, 6.61, 5.88], [-3.03, 9.08, 5.91], [-1.01, 5.76, 7.07], [-1.01, 8.23, 7.1], [-3.03, 9.87, 8.23], [-3.04, 7.4, 8.25], [-1.01, 6.58, 9.4], [-1.01, 9.06, 9.42], [-3.05, 5.74, 10.6], [-3.05, 8.22, 10.63], [-1.04, 7.41, 11.68], [-1.01, 4.97, 11.71], [-3.05, 9.09, 12.98], [-3.04, 6.61, 12.99], [-1.02, 5.06, 14.24], [-1.02, 7.5, 14.3], [-3.04, 8.33, 15.35], [-3.04, 5.84, 15.37], [-1.02, 9.14, 16.56], [-1.01, 6.65, 16.56], [-3.04, 7.48, 17.71], [-3.05, 9.96, 17.73], [-1.02, 8.29, 18.87], [-1.01, 5.82, 18.89], [-3.04, 9.13, 20.05], [-3.04, 6.66, 20.07], [-1.02, 4.99, 21.22], [-1.01, 7.47, 21.23], [-3.04, 8.3, 22.37], [-3.04, 5.8, 22.39], [-1.01, 9.1, 23.57], [-1.01, 6.61, 23.6], [3.04, 1.64, 2.35], [3.04, 4.13, 2.38], [1.01, 0.82, 3.56], [1.02, 3.32, 3.58], [3.04, 2.47, 4.72], [3.04, -0.01, 4.74], [1.02, 1.65, 5.88], [1.01, 4.12, 5.91], [3.04, 0.79, 7.06], [3.04, 3.26, 7.08], [1.02, 4.92, 8.23], [1.02, 2.44, 8.25], [3.04, 1.58, 9.39], [3.04, 4.08, 9.4], [1.0, 0.8, 10.6], [1.02, 3.28, 10.64], [3.04, 2.39, 11.68], [3.0, -0.08, 11.72], [1.01, 4.17, 12.98], [1.01, 1.7, 12.99], [3.02, 0.12, 14.25], [3.04, 2.57, 14.29], [1.01, 3.39, 15.33], [1.0, 0.9, 15.39], [3.03, 4.2, 16.54], [3.04, 1.7, 16.56], [1.01, 2.53, 17.71], [1.01, 5.0, 17.72], [3.03, 3.34, 18.86], [3.03, 0.86, 18.89], [1.01, 4.17, 20.04], [1.01, 1.7, 20.07], [3.03, 0.04, 21.22], [3.04, 2.51, 21.23], [1.01, 3.34, 22.37], [1.01, 0.84, 22.39], [3.04, 4.14, 23.57], [3.04, 1.65, 23.6], [3.04, 6.6, 2.35], [3.04, 9.09, 2.38], [1.01, 5.78, 3.56], [1.01, 8.28, 3.58], [3.04, 7.43, 4.72], [3.04, 4.95, 4.72], [1.01, 6.61, 5.88], [1.01, 9.08, 5.92], [3.04, 5.75, 7.05], [3.04, 8.22, 7.09], [1.02, 9.88, 8.25], [1.02, 7.4, 8.25], [3.05, 6.53, 9.36], [3.05, 9.04, 9.41], [1.02, 5.74, 10.58], [1.02, 8.24, 10.66], [3.2, 7.25, 11.63], [3.04, 4.89, 11.68], [0.88, 9.23, 13.11], [1.03, 6.67, 12.97], [3.03, 5.09, 14.22], [3.04, 7.54, 14.28], [1.01, 8.33, 15.36], [1.01, 5.85, 15.36], [3.03, 9.16, 16.55], [3.02, 6.66, 16.56], [1.01, 7.49, 17.72], [1.01, 9.96, 17.73], [3.03, 8.3, 18.87], [3.03, 5.82, 18.89], [1.01, 9.13, 20.05], [1.01, 6.66, 20.08], [3.03, 5.0, 21.22], [3.03, 7.47, 21.23], [1.01, 8.3, 22.37], [1.01, 5.8, 22.39], [3.04, 9.1, 23.57], [3.04, 6.61, 23.6], [7.09, 6.6, 2.35], [7.09, 9.09, 2.38], [5.07, 5.78, 3.56], [5.07, 8.27, 3.58], [7.09, 7.43, 4.72], [7.09, 4.96, 4.74], [5.07, 6.61, 5.88], [5.07, 9.08, 5.91], [7.1, 5.76, 7.07], [7.1, 8.23, 7.09], [5.07, 9.88, 8.24], [5.07, 7.4, 8.24], [7.1, 6.58, 9.4], [7.1, 9.07, 9.41], [5.09, 5.72, 10.57], [5.09, 8.25, 10.61], [7.1, 7.42, 11.68], [7.08, 4.98, 11.73], [5.06, 9.1, 12.98], [5.11, 6.6, 13.0], [7.03, 5.07, 14.28], [7.08, 7.51, 14.3], [5.06, 8.33, 15.35], [5.03, 5.85, 15.39], [7.08, 9.15, 16.55], [7.07, 6.65, 16.57], [5.05, 7.49, 17.72], [5.06, 9.96, 17.72], [7.08, 8.29, 18.86], [7.08, 5.82, 18.9], [5.06, 9.13, 20.05], [5.06, 6.66, 20.08], [7.08, 4.99, 21.22], [7.09, 7.47, 21.23], [5.06, 8.3, 22.37], [5.06, 5.8, 22.39], [7.09, 9.1, 23.57], [7.09, 6.61, 23.6], [1.82, -1.69, 12.0]]}, "run_times": ["search for forms and paths on the learned potential PET-MAD (177 atoms): 2,350 s on 16 vCPUs (AMD EPYC).", "r²SCAN relaxations of forms, paths and saddles in the DFT code, 16 runs (129 to 177 atoms): 140 to 2,169 s each on 8 vCPUs (AMD EPYC, Intel Xeon).", "search for forms and paths on the learned potential PET-MAD, 8 runs (129 to 177 atoms): 2 to 420 s each on 8 vCPUs (AMD EPYC, Intel Xeon).", "r²SCAN single point, with a search for lower electronic states, in the DFT code, 10 runs (129 to 177 atoms): 49 to 70 s each on one H100.", "PBEsol stresses of the perfect crystal, for its lattice, in the DFT code (2 atoms): 5 s on 16 vCPUs (AMD EPYC).", "PBEsol single point, with a search for lower electronic states, in the DFT code, 4 runs (177 atoms): 27 to 41 s each on one H100.", "RPBE stresses of the perfect crystal, for its lattice, in the DFT code (2 atoms): 7 s on 16 vCPUs (AMD EPYC).", "RPBE single point, with a search for lower electronic states, in the DFT code, 4 runs (177 atoms): 27 to 34 s each on one H100.", "r²SCAN single point, with a search for lower electronic states, in the DFT code, 2 runs (129 to 176 atoms): 327 to 710 s each on 16 vCPUs (Intel Xeon).", "PBEsol single point, with a search for lower electronic states, in the DFT code, 3 runs (129 to 176 atoms): 96 to 508 s each on 16 vCPUs (AMD EPYC, Intel Xeon).", "RPBE single point, with a search for lower electronic states, in the DFT code, 3 runs (129 to 176 atoms): 78 to 532 s each on 16 vCPUs (AMD EPYC, Intel Xeon, Intel Xeon 6975P-C).", "r²SCAN single point, with a search for lower electronic states, in the DFT code (128 atoms): 31 s on one H200.", "PBEsol single point, with a search for lower electronic states, in the DFT code (128 atoms): 17 s on one H200.", "RPBE single point, with a search for lower electronic states, in the DFT code (128 atoms): 22 s on one H200."]}